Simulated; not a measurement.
{"series": "Diffusion of Zn along interfaces of Cu (fcc)", "what_changes": "the liner or cap", "about": "These values are gathered from the members' own records, and the series may have further members that aren't given here. A pair of members is compared in the methods that have both. The methods disagree on it if two put it in opposite orders, each by more than any stated margin, and it's otherwise too close to tell if one is within that margin. Signs are counted likewise. A percentage is null where the mean size is within the margin. Agreement between methods doesn't show that they're right.", "quantities": [{"quantity": "activation energy in the easiest direction, in eV", "methods_and_checks": [{"for": ["coincidence interface of Cu(001) with TiN(001)", "coincidence interface of Cu(111) with Al-terminated α-Al2O3(0001)", "coincidence interface of Cu(111) with C-terminated 3C-SiC(-1-1-1)", "coincidence interface of Cu(111) with N-terminated TiN(111)", "coincidence interface of Cu(111) with N-terminated WC-type TaN(0001)", "coincidence interface of Cu(111) with N-terminated wurtzite AlN(000-1)", "coincidence interface of Cu(111) with O-terminated α-quartz SiO2(0001)", "coincidence interface of Cu(111) with Ru(0001)", "coincidence interface of Cu(111) with Si-terminated 3C-SiC(111)", "coincidence interface of Cu(111) with Ta-terminated WC-type TaN(0001)", "coincidence interface of Cu(111) with Ta-terminated trigonal Ta2N(0001)", "coincidence interface of Cu(111) with Ti(0001)", "coincidence interface of Cu(111) with Ti-terminated TiN(111)", "coincidence interface of Cu(111) with bcc Ta(110)", "coincidence interface of Cu(111) with β-Si3N4(0001)"], "about": "r²SCAN forms and saddles in the DFT code, from a learned potential's search, with the other methods as single points on those structures, scaled to their own lattices. They're at 0 K, with one defect in a small periodic cell. Each activation energy counts from the lowest state in its own cell, so an interface that binds the mover can have a higher one than the crystal and still carry more. H, B, C, N and O were made to travel only as interstitials. Guests weren't tried inside the liner or cap. This sort missed its lab check, of activation energies along wires' interfaces. Differences between liners or caps were off by 0.39 eV, or 128% of their measured size. Real liners and caps are often amorphous, and ours are crystals."}, {"for": ["coincidence interface of Cu(111) with two sheets of graphene"], "about": "r²SCAN+rVV10 forms and saddles in the DFT code, from a learned potential's search, with the other methods as single points on those structures, scaled to their own lattices. They're at 0 K, with one defect in a small periodic cell. Each activation energy counts from the lowest state in its own cell, so an interface that binds the mover can have a higher one than the crystal and still carry more. H, B, C, N and O were made to travel only as interstitials. Guests weren't tried inside the liner or cap. This sort missed its lab check, of activation energies along wires' interfaces. Differences between liners or caps were off by 0.39 eV, or 128% of their measured size. Real liners and caps are often amorphous, and ours are crystals."}], "members": [{"member": "coincidence interface of Cu(001) with TiN(001)", "r²SCAN": 0.98, "PBEsol": 1.0, "RPBE": 0.85}, {"member": "coincidence interface of Cu(111) with Al-terminated α-Al2O3(0001)", "note": "For Zn in place of Cu, with one Cu vacancy, at the interface: the host can rebuild around it into a structure that is 0.20 eV lower in r²SCAN, at the relaxations' settings. That was set aside, so its forms here are only metastable, and a route through rebuilt ones might have a lower top. For Zn as an interstitial, or on a site beside an interstitial Cu atom, at the interface: the host can rebuild around it into a structure that is 0.59 eV lower in r²SCAN, at the relaxations' settings. That was set aside, so its forms here are only metastable, and a route through rebuilt ones might have a lower top. ", "r²SCAN": 1.57, "PBEsol": 1.61, "RPBE": 1.32}, {"member": "coincidence interface of Cu(111) with C-terminated 3C-SiC(-1-1-1)", "note": "For Zn in place of Cu, with one Cu vacancy, at the interface: at its highest point in either direction the two sides have sheared by 0.5 Å, which one defect couldn't do to a wide interface, so that barrier may depend on the cell's width.", "r²SCAN": 1.06, "PBEsol": 1.24, "RPBE": 0.8}, {"member": "coincidence interface of Cu(111) with N-terminated TiN(111)", "r²SCAN": 0.71, "PBEsol": 0.98, "RPBE": 0.42}, {"member": "coincidence interface of Cu(111) with N-terminated WC-type TaN(0001)", "r²SCAN": 0.84, "PBEsol": 0.97, "RPBE": 0.56}, {"member": "coincidence interface of Cu(111) with N-terminated wurtzite AlN(000-1)", "note": "For Zn as an interstitial, or on a site beside an interstitial Cu atom, at the interface: its highest hop along [-101] moves 9 atoms at once, by 11.6 Å in all, in a cell only 9.1 Å wide, so its barrier may depend on that width. "}, {"member": "coincidence interface of Cu(111) with O-terminated α-quartz SiO2(0001)", "note": "For Zn as an interstitial, or on a site beside an interstitial Cu atom, at the interface: in this narrow cell its displaced atoms can form a row that closes on its own image, which is no lone defect. Such forms were set aside, with the hops whose proposed paths pass them, though one such form lies 0.07 eV lower in r²SCAN, at the relaxations' settings. For Zn as an interstitial, or on a site beside an interstitial Cu atom, at the interface: the host can rebuild around it into a structure that is 0.13 eV lower in r²SCAN, at the relaxations' settings. That was set aside, so its forms here are only metastable, and a route through rebuilt ones might have a lower top. For Zn as an interstitial, or on a site beside an interstitial Cu atom, at the interface: its highest hop along [-101] moves 9 atoms at once, by 10.9 Å in all, in a cell only 8.8 Å wide, so its barrier may depend on that width. In RPBE, no value that counts from the lowest state at the interface is given. Another form or spin state lies over 0.05 eV below r²SCAN's lowest there, in that method.", "r²SCAN": 1.11, "PBEsol": 1.18}, {"member": "coincidence interface of Cu(111) with Ru(0001)", "note": "This cell has three times the area of our usual one for this interface, in which a defect can join its own image, so other movers' values in that one aren't strictly comparable.", "r²SCAN": 1.56, "PBEsol": 1.66, "RPBE": 1.4}, {"member": "coincidence interface of Cu(111) with Si-terminated 3C-SiC(111)", "r²SCAN": 1.61, "PBEsol": 1.81, "RPBE": 1.38}, {"member": "coincidence interface of Cu(111) with Ta-terminated WC-type TaN(0001)", "note": "For Zn in place of Cu, with one Cu vacancy, at the interface: its highest hop along [-101] moves 6 atoms at once, by 8.5 Å in all, in a cell only 8.8 Å wide, so its barrier may depend on that width.", "r²SCAN": 1.16, "PBEsol": 1.31, "RPBE": 0.96}, {"member": "coincidence interface of Cu(111) with Ta-terminated trigonal Ta2N(0001)", "note": "This cell has three times the area of our usual one for this interface, in which a defect can join its own image, so other movers' values in that one aren't strictly comparable.", "r²SCAN": 1.54, "PBEsol": 1.62, "RPBE": 1.38}, {"member": "coincidence interface of Cu(111) with Ti(0001)", "note": "For Zn in place of Cu, with one Cu vacancy, at the interface: in its lowest form the two sides have sheared by 0.4 Å, which one defect couldn't do to a wide interface, so its energy depends on the cell's coverage. For Zn as an interstitial, or on a site beside an interstitial Cu atom, at the interface: in this narrow cell its displaced atoms can form a row that closes on its own image, which is no lone defect. Such forms were set aside, with the hops whose proposed paths pass them, though one such form lies 0.73 eV lower in r²SCAN, at the relaxations' settings. ", "r²SCAN": 1.43, "PBEsol": 1.51, "RPBE": 1.28}, {"member": "coincidence interface of Cu(111) with Ti-terminated TiN(111)", "note": "For Zn in place of Cu, with one Cu vacancy, at the interface: in this narrow cell it can travel through its periodic image, by a closed row of displaced atoms or by leaving a part of itself behind, which is no lone defect's route. Such forms, and the hops whose proposed paths do so, were set aside. ", "r²SCAN": 1.44, "PBEsol": 1.55, "RPBE": 1.28}, {"member": "coincidence interface of Cu(111) with bcc Ta(110)", "r²SCAN": 1.59, "PBEsol": 1.69, "RPBE": 1.42}, {"member": "coincidence interface of Cu(111) with two sheets of graphene", "note": "For Zn as an interstitial, or on a site beside an interstitial Cu atom, at the interface: in RPBE+D4, the program warns that its dispersion energy at its lowest form may not compare with other structures'. For Zn as an interstitial, or on a site beside an interstitial Cu atom, at the interface: in RPBE+D4, the point that the search took for its top along [-101] lies under its lowest form or another point of that route, so no barrier is given, nor any value that this route might decide. For Zn as an interstitial, or on a site beside an interstitial Cu atom, at the interface: in RPBE+D4, the program warns that its dispersion energy at its highest point along [-101] may not compare with other structures'.", "r²SCAN+rVV10": 1.37, "rev-vdW-DF2": 1.24}, {"member": "coincidence interface of Cu(111) with β-Si3N4(0001)", "r²SCAN": 1.65, "PBEsol": 1.79, "RPBE": 1.41}]}, {"quantity": "segregation energy of the lowest state, in eV (negative where it's bound)"}, {"quantity": "activation energy in the easiest direction less the perfect crystal's, in eV", "methods_and_checks": [{"for": ["coincidence interface of Cu(001) with TiN(001)", "coincidence interface of Cu(111) with Al-terminated α-Al2O3(0001)", "coincidence interface of Cu(111) with C-terminated 3C-SiC(-1-1-1)", "coincidence interface of Cu(111) with N-terminated TiN(111)", "coincidence interface of Cu(111) with N-terminated WC-type TaN(0001)", "coincidence interface of Cu(111) with N-terminated wurtzite AlN(000-1)", "coincidence interface of Cu(111) with O-terminated α-quartz SiO2(0001)", "coincidence interface of Cu(111) with Ru(0001)", "coincidence interface of Cu(111) with Si-terminated 3C-SiC(111)", "coincidence interface of Cu(111) with Ta-terminated WC-type TaN(0001)", "coincidence interface of Cu(111) with Ta-terminated trigonal Ta2N(0001)", "coincidence interface of Cu(111) with Ti(0001)", "coincidence interface of Cu(111) with Ti-terminated TiN(111)", "coincidence interface of Cu(111) with bcc Ta(110)", "coincidence interface of Cu(111) with β-Si3N4(0001)"], "about": "r²SCAN forms and saddles in the DFT code, from a learned potential's search, with the other methods as single points on those structures, scaled to their own lattices. They're at 0 K, with one defect in a small periodic cell. Each activation energy counts from the lowest state in its own cell, so an interface that binds the mover can have a higher one than the crystal and still carry more. H, B, C, N and O were made to travel only as interstitials. Guests weren't tried inside the liner or cap. This sort missed its lab check, of activation energies along wires' interfaces. Differences between liners or caps were off by 0.39 eV, or 128% of their measured size. Real liners and caps are often amorphous, and ours are crystals."}, {"for": ["coincidence interface of Cu(111) with two sheets of graphene"], "about": "r²SCAN+rVV10 forms and saddles in the DFT code, from a learned potential's search, with the other methods as single points on those structures, scaled to their own lattices. They're at 0 K, with one defect in a small periodic cell. Each activation energy counts from the lowest state in its own cell, so an interface that binds the mover can have a higher one than the crystal and still carry more. H, B, C, N and O were made to travel only as interstitials. Guests weren't tried inside the liner or cap. This sort missed its lab check, of activation energies along wires' interfaces. Differences between liners or caps were off by 0.39 eV, or 128% of their measured size. Real liners and caps are often amorphous, and ours are crystals."}], "members": [{"member": "coincidence interface of Cu(001) with TiN(001)", "r²SCAN": -0.93, "PBEsol": -1.01, "RPBE": -0.79}, {"member": "coincidence interface of Cu(111) with Al-terminated α-Al2O3(0001)", "note": "For Zn in place of Cu, with one Cu vacancy, at the interface: the host can rebuild around it into a structure that is 0.20 eV lower in r²SCAN, at the relaxations' settings. That was set aside, so its forms here are only metastable, and a route through rebuilt ones might have a lower top. For Zn as an interstitial, or on a site beside an interstitial Cu atom, at the interface: the host can rebuild around it into a structure that is 0.59 eV lower in r²SCAN, at the relaxations' settings. That was set aside, so its forms here are only metastable, and a route through rebuilt ones might have a lower top. ", "r²SCAN": -0.33, "PBEsol": -0.4, "RPBE": -0.32}, {"member": "coincidence interface of Cu(111) with C-terminated 3C-SiC(-1-1-1)", "note": "For Zn in place of Cu, with one Cu vacancy, at the interface: at its highest point in either direction the two sides have sheared by 0.5 Å, which one defect couldn't do to a wide interface, so that barrier may depend on the cell's width.", "r²SCAN": -0.85, "PBEsol": -0.77, "RPBE": -0.84}, {"member": "coincidence interface of Cu(111) with N-terminated TiN(111)", "r²SCAN": -1.19, "PBEsol": -1.03, "RPBE": -1.22}, {"member": "coincidence interface of Cu(111) with N-terminated WC-type TaN(0001)", "r²SCAN": -1.07, "PBEsol": -1.04, "RPBE": -1.08}, {"member": "coincidence interface of Cu(111) with N-terminated wurtzite AlN(000-1)", "note": "For Zn as an interstitial, or on a site beside an interstitial Cu atom, at the interface: its highest hop along [-101] moves 9 atoms at once, by 11.6 Å in all, in a cell only 9.1 Å wide, so its barrier may depend on that width. ", "r²SCAN": -1.0, "PBEsol": -1.12, "RPBE": -0.73}, {"member": "coincidence interface of Cu(111) with O-terminated α-quartz SiO2(0001)", "note": "For Zn as an interstitial, or on a site beside an interstitial Cu atom, at the interface: in this narrow cell its displaced atoms can form a row that closes on its own image, which is no lone defect. Such forms were set aside, with the hops whose proposed paths pass them, though one such form lies 0.07 eV lower in r²SCAN, at the relaxations' settings. For Zn as an interstitial, or on a site beside an interstitial Cu atom, at the interface: the host can rebuild around it into a structure that is 0.13 eV lower in r²SCAN, at the relaxations' settings. That was set aside, so its forms here are only metastable, and a route through rebuilt ones might have a lower top. For Zn as an interstitial, or on a site beside an interstitial Cu atom, at the interface: its highest hop along [-101] moves 9 atoms at once, by 10.9 Å in all, in a cell only 8.8 Å wide, so its barrier may depend on that width. In RPBE, no value that counts from the lowest state at the interface is given. Another form or spin state lies over 0.05 eV below r²SCAN's lowest there, in that method.", "r²SCAN": -0.8, "PBEsol": -0.83}, {"member": "coincidence interface of Cu(111) with Ru(0001)", "note": "This cell has three times the area of our usual one for this interface, in which a defect can join its own image, so other movers' values in that one aren't strictly comparable.", "r²SCAN": -0.35, "PBEsol": -0.35, "RPBE": -0.24}, {"member": "coincidence interface of Cu(111) with Si-terminated 3C-SiC(111)", "r²SCAN": -0.3, "PBEsol": -0.2, "RPBE": -0.26}, {"member": "coincidence interface of Cu(111) with Ta-terminated WC-type TaN(0001)", "note": "For Zn in place of Cu, with one Cu vacancy, at the interface: its highest hop along [-101] moves 6 atoms at once, by 8.5 Å in all, in a cell only 8.8 Å wide, so its barrier may depend on that width.", "r²SCAN": -0.74, "PBEsol": -0.7, "RPBE": -0.68}, {"member": "coincidence interface of Cu(111) with Ta-terminated trigonal Ta2N(0001)", "note": "This cell has three times the area of our usual one for this interface, in which a defect can join its own image, so other movers' values in that one aren't strictly comparable.", "r²SCAN": -0.36, "PBEsol": -0.39, "RPBE": -0.27}, {"member": "coincidence interface of Cu(111) with Ti(0001)", "note": "For Zn in place of Cu, with one Cu vacancy, at the interface: in its lowest form the two sides have sheared by 0.4 Å, which one defect couldn't do to a wide interface, so its energy depends on the cell's coverage. For Zn as an interstitial, or on a site beside an interstitial Cu atom, at the interface: in this narrow cell its displaced atoms can form a row that closes on its own image, which is no lone defect. Such forms were set aside, with the hops whose proposed paths pass them, though one such form lies 0.73 eV lower in r²SCAN, at the relaxations' settings. ", "r²SCAN": -0.48, "PBEsol": -0.5, "RPBE": -0.36}, {"member": "coincidence interface of Cu(111) with Ti-terminated TiN(111)", "note": "For Zn in place of Cu, with one Cu vacancy, at the interface: in this narrow cell it can travel through its periodic image, by a closed row of displaced atoms or by leaving a part of itself behind, which is no lone defect's route. Such forms, and the hops whose proposed paths do so, were set aside. ", "r²SCAN": -0.47, "PBEsol": -0.46, "RPBE": -0.36}, {"member": "coincidence interface of Cu(111) with bcc Ta(110)", "r²SCAN": -0.32, "PBEsol": -0.32, "RPBE": -0.22}, {"member": "coincidence interface of Cu(111) with two sheets of graphene", "note": "For Zn as an interstitial, or on a site beside an interstitial Cu atom, at the interface: in RPBE+D4, the program warns that its dispersion energy at its lowest form may not compare with other structures'. For Zn as an interstitial, or on a site beside an interstitial Cu atom, at the interface: in RPBE+D4, the point that the search took for its top along [-101] lies under its lowest form or another point of that route, so no barrier is given, nor any value that this route might decide. For Zn as an interstitial, or on a site beside an interstitial Cu atom, at the interface: in RPBE+D4, the program warns that its dispersion energy at its highest point along [-101] may not compare with other structures'.", "r²SCAN+rVV10": -0.66, "rev-vdW-DF2": -0.54}, {"member": "coincidence interface of Cu(111) with β-Si3N4(0001)", "r²SCAN": -0.25, "PBEsol": -0.22, "RPBE": -0.23}], "agreement": {"margin": 0.05, "all methods": {"on_each_member's_sign": {"agree": 16, "disagree": 0}, "on_each_pair's_order": {"agree": 78, "disagree": 4, "too_close_to_tell": 23}}, "PBEsol against r²SCAN": {"on_each_member's_sign": {"agree": 15, "disagree": 0}, "on_each_pair's_order": {"agree": 88, "disagree": 2, "too_close_to_tell": 15}, "mean_difference": 0.00667, "mean_absolute_difference_as_percent_of_the_mean_size": 8.5, "mean_absolute_difference_in_changes_between_members_as_percent_of_their_mean_size": 22.2}, "RPBE against r²SCAN": {"on_each_member's_sign": {"agree": 14, "disagree": 0}, "on_each_pair's_order": {"agree": 70, "disagree": 2, "too_close_to_tell": 19}, "mean_difference": 0.0743, "mean_absolute_difference_as_percent_of_the_mean_size": 13.0, "mean_absolute_difference_in_changes_between_members_as_percent_of_their_mean_size": 22.8}}}, {"quantity": "activation energy of that mover's dilute flux in the easiest direction less the perfect crystal's, in eV (with the segregation energy counted)", "methods_and_checks": [{"for": ["coincidence interface of Cu(001) with TiN(001)", "coincidence interface of Cu(111) with Al-terminated α-Al2O3(0001)", "coincidence interface of Cu(111) with C-terminated 3C-SiC(-1-1-1)", "coincidence interface of Cu(111) with N-terminated TiN(111)", "coincidence interface of Cu(111) with N-terminated WC-type TaN(0001)", "coincidence interface of Cu(111) with N-terminated wurtzite AlN(000-1)", "coincidence interface of Cu(111) with O-terminated α-quartz SiO2(0001)", "coincidence interface of Cu(111) with Ru(0001)", "coincidence interface of Cu(111) with Si-terminated 3C-SiC(111)", "coincidence interface of Cu(111) with Ta-terminated WC-type TaN(0001)", "coincidence interface of Cu(111) with Ta-terminated trigonal Ta2N(0001)", "coincidence interface of Cu(111) with Ti(0001)", "coincidence interface of Cu(111) with Ti-terminated TiN(111)", "coincidence interface of Cu(111) with bcc Ta(110)", "coincidence interface of Cu(111) with β-Si3N4(0001)"], "about": "r²SCAN forms and saddles in the DFT code, from a learned potential's search, with the other methods as single points on those structures, scaled to their own lattices. They're at 0 K, with one defect in a small periodic cell. Each activation energy counts from the lowest state in its own cell, so an interface that binds the mover can have a higher one than the crystal and still carry more. H, B, C, N and O were made to travel only as interstitials. Guests weren't tried inside the liner or cap. This sort missed its lab check, of activation energies along wires' interfaces. Differences between liners or caps were off by 0.39 eV, or 128% of their measured size. Real liners and caps are often amorphous, and ours are crystals."}, {"for": ["coincidence interface of Cu(111) with two sheets of graphene"], "about": "r²SCAN+rVV10 forms and saddles in the DFT code, from a learned potential's search, with the other methods as single points on those structures, scaled to their own lattices. They're at 0 K, with one defect in a small periodic cell. Each activation energy counts from the lowest state in its own cell, so an interface that binds the mover can have a higher one than the crystal and still carry more. H, B, C, N and O were made to travel only as interstitials. Guests weren't tried inside the liner or cap. This sort missed its lab check, of activation energies along wires' interfaces. Differences between liners or caps were off by 0.39 eV, or 128% of their measured size. Real liners and caps are often amorphous, and ours are crystals."}], "members": [{"member": "coincidence interface of Cu(001) with TiN(001)", "r²SCAN": -1.07, "PBEsol": -1.14, "RPBE": -0.93}, {"member": "coincidence interface of Cu(111) with Al-terminated α-Al2O3(0001)", "note": "For Zn in place of Cu, with one Cu vacancy, at the interface: the host can rebuild around it into a structure that is 0.20 eV lower in r²SCAN, at the relaxations' settings. That was set aside, so its forms here are only metastable, and a route through rebuilt ones might have a lower top. For Zn as an interstitial, or on a site beside an interstitial Cu atom, at the interface: the host can rebuild around it into a structure that is 0.59 eV lower in r²SCAN, at the relaxations' settings. That was set aside, so its forms here are only metastable, and a route through rebuilt ones might have a lower top. "}, {"member": "coincidence interface of Cu(111) with C-terminated 3C-SiC(-1-1-1)", "note": "For Zn in place of Cu, with one Cu vacancy, at the interface: at its highest point in either direction the two sides have sheared by 0.5 Å, which one defect couldn't do to a wide interface, so that barrier may depend on the cell's width.", "r²SCAN": -0.92, "PBEsol": -0.83}, {"member": "coincidence interface of Cu(111) with N-terminated TiN(111)", "r²SCAN": -1.19, "PBEsol": -1.05, "RPBE": -1.24}, {"member": "coincidence interface of Cu(111) with N-terminated WC-type TaN(0001)", "r²SCAN": -1.12, "PBEsol": -1.08, "RPBE": -1.14}, {"member": "coincidence interface of Cu(111) with N-terminated wurtzite AlN(000-1)", "note": "For Zn as an interstitial, or on a site beside an interstitial Cu atom, at the interface: its highest hop along [-101] moves 9 atoms at once, by 11.6 Å in all, in a cell only 9.1 Å wide, so its barrier may depend on that width. ", "r²SCAN": -1.54, "PBEsol": -1.73, "RPBE": -1.25}, {"member": "coincidence interface of Cu(111) with O-terminated α-quartz SiO2(0001)", "note": "For Zn as an interstitial, or on a site beside an interstitial Cu atom, at the interface: in this narrow cell its displaced atoms can form a row that closes on its own image, which is no lone defect. Such forms were set aside, with the hops whose proposed paths pass them, though one such form lies 0.07 eV lower in r²SCAN, at the relaxations' settings. For Zn as an interstitial, or on a site beside an interstitial Cu atom, at the interface: the host can rebuild around it into a structure that is 0.13 eV lower in r²SCAN, at the relaxations' settings. That was set aside, so its forms here are only metastable, and a route through rebuilt ones might have a lower top. For Zn as an interstitial, or on a site beside an interstitial Cu atom, at the interface: its highest hop along [-101] moves 9 atoms at once, by 10.9 Å in all, in a cell only 8.8 Å wide, so its barrier may depend on that width. In RPBE, no value that counts from the lowest state at the interface is given. Another form or spin state lies over 0.05 eV below r²SCAN's lowest there, in that method.", "r²SCAN": -1.21, "PBEsol": -1.35}, {"member": "coincidence interface of Cu(111) with Ru(0001)", "note": "This cell has three times the area of our usual one for this interface, in which a defect can join its own image, so other movers' values in that one aren't strictly comparable.", "r²SCAN": -0.48, "PBEsol": -0.47, "RPBE": -0.38}, {"member": "coincidence interface of Cu(111) with Si-terminated 3C-SiC(111)", "r²SCAN": -0.29, "PBEsol": -0.2, "RPBE": -0.29}, {"member": "coincidence interface of Cu(111) with Ta-terminated WC-type TaN(0001)", "note": "For Zn in place of Cu, with one Cu vacancy, at the interface: its highest hop along [-101] moves 6 atoms at once, by 8.5 Å in all, in a cell only 8.8 Å wide, so its barrier may depend on that width.", "r²SCAN": -0.8, "PBEsol": -0.73, "RPBE": -0.73}, {"member": "coincidence interface of Cu(111) with Ta-terminated trigonal Ta2N(0001)", "note": "This cell has three times the area of our usual one for this interface, in which a defect can join its own image, so other movers' values in that one aren't strictly comparable.", "r²SCAN": -0.41, "PBEsol": -0.44, "RPBE": -0.3}, {"member": "coincidence interface of Cu(111) with Ti(0001)", "note": "For Zn in place of Cu, with one Cu vacancy, at the interface: in its lowest form the two sides have sheared by 0.4 Å, which one defect couldn't do to a wide interface, so its energy depends on the cell's coverage. For Zn as an interstitial, or on a site beside an interstitial Cu atom, at the interface: in this narrow cell its displaced atoms can form a row that closes on its own image, which is no lone defect. Such forms were set aside, with the hops whose proposed paths pass them, though one such form lies 0.73 eV lower in r²SCAN, at the relaxations' settings. ", "r²SCAN": -0.49, "PBEsol": -0.53, "RPBE": -0.39}, {"member": "coincidence interface of Cu(111) with Ti-terminated TiN(111)", "note": "For Zn in place of Cu, with one Cu vacancy, at the interface: in this narrow cell it can travel through its periodic image, by a closed row of displaced atoms or by leaving a part of itself behind, which is no lone defect's route. Such forms, and the hops whose proposed paths do so, were set aside. ", "r²SCAN": -0.54, "PBEsol": -0.53, "RPBE": -0.44}, {"member": "coincidence interface of Cu(111) with bcc Ta(110)", "r²SCAN": -0.39, "PBEsol": -0.38, "RPBE": -0.31}, {"member": "coincidence interface of Cu(111) with two sheets of graphene", "note": "For Zn as an interstitial, or on a site beside an interstitial Cu atom, at the interface: in RPBE+D4, the program warns that its dispersion energy at its lowest form may not compare with other structures'. For Zn as an interstitial, or on a site beside an interstitial Cu atom, at the interface: in RPBE+D4, the point that the search took for its top along [-101] lies under its lowest form or another point of that route, so no barrier is given, nor any value that this route might decide. For Zn as an interstitial, or on a site beside an interstitial Cu atom, at the interface: in RPBE+D4, the program warns that its dispersion energy at its highest point along [-101] may not compare with other structures'.", "r²SCAN+rVV10": -0.85, "rev-vdW-DF2": -0.73}, {"member": "coincidence interface of Cu(111) with β-Si3N4(0001)", "r²SCAN": -0.37, "PBEsol": -0.35, "RPBE": -0.34}]}]}